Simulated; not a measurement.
{"formula": "Y2RuAl4Ge2", "space_group": "I4/mmm", "property": "orbital make-up of the electronic states", "method": {"name": "r²SCAN, with Löwdin's projections of the states", "program": "our DFT code", "known_error": "In our tests on 61 crystals, our DFT code and VASP agreed within 0.05 eV on a centre and 1 point on a share nine times in ten, but another choice of orbitals often changes a share by 10 to 60% of itself, and typically moves a centre by 0.1 eV, or by 0.3 for an early metal's d and 0.7 for a metal's p."}, "notes": ["Our DFT code projects the states on free atoms' orbitals, made orthogonal by Löwdin's method, and our own script averages over energy, so counts and shares are approximate.", "A shell's centre is the mean energy of the middle 80% of its filled states, over all its element's atoms, and its marks are the means around their 10% and 90% points. Its count includes its share of the bonds, so a formally empty shell has one too.", "Energies are from the Fermi level, and states are counted down to −12 eV, or −17 for Y 4d, Al 3p, Ge 4s and Ge 4p. A shell may have gaps between its marks, so its centre is a mean and needn't be a level. Weight in a distant band can pull a mark far out, and the centre too.", "Densities of states are of both spins, and are converged to about 5%, except beside narrow peaks and in dips. Those at the Fermi level are averaged over about 0.1 eV, so beside a steep edge they take in its tail.", "The rest of the states lies in shells that aren't named, such as most elements' outer s, or in no orbital, as between the atoms. Most metals' empty p shells aren't projected on, so their neighbours' counts and shares take in part of that weight.", "The d shell of Y is wide enough to take in part of the neighbours' states, so its weight in the filled states and at the Fermi level can be too high."], "values": {"filled_shells": {"Y 4d": {"electrons_per_atom": 2.2, "centre_eV": -2.49, "lower_mark_eV": -7.1, "upper_mark_eV": -0.4}, "Ru 4d": {"electrons_per_atom": 7.8, "centre_eV": -2.72, "lower_mark_eV": -4.8, "upper_mark_eV": -1.2}, "Al 3p": {"electrons_per_atom": 1.9, "centre_eV": -3.84, "lower_mark_eV": -8.6, "upper_mark_eV": -1.0}, "Ge 4s": {"electrons_per_atom": 1.3, "centre_eV": -8.68, "lower_mark_eV": -10.2, "upper_mark_eV": -5.0}, "Ge 4p": {"electrons_per_atom": 3.0, "centre_eV": -2.77, "lower_mark_eV": -5.6, "upper_mark_eV": -1.1}}, "states_at_the_fermi_level_per_eV_per_atom": 0.37, "mean_states_per_eV_per_atom_in_ranges_from_the_fermi_level": {"−1.5 to 0 eV": 0.36, "−0.3 to 0 eV": 0.37, "0 to 0.3 eV": 0.33, "0 to 1.5 eV": 0.32}, "shares_at_the_fermi_level_percent": {"Y 4d": 35, "Al 3p": 34, "Ru 4d": 12, "Ge 4p": 11, "the rest": 7}, "states_at_the_fermi_level_per_eV_per_atom_of_its_element": {"Y 4d": 0.59, "Ru 4d": 0.39, "Al 3p": 0.29, "Ge 4s": 0.008, "Ge 4p": 0.18}}, "structure": {"cell": {"a": 4.183, "c": 19.75}, "sites": [["Y", "4e", 0, 0, 0.184], ["Ru", "2a", 0, 0, 0], ["Al", "8g", 0, 0.5, 0.0675], ["Ge", "4e", 0, 0, 0.3355]], "relaxed_in": "r²SCAN", "starting_structure": "a guess, made by putting other elements into another crystal's structure, and relaxing or resizing it with learned potentials"}, "ground_state": {"method": "r²SCAN", "program": "our DFT code", "energy_above_hull_meV_per_atom": 0, "magnetic_order": "none"}, "notes_on_the_results": {"notes": ["Within 1.5 eV of the Fermi level the density of states, per eV and atom and averaged over about 0.1 eV, is highest (0.71) at the lower end of that range. Within 1.5 eV of the Fermi level it is lowest (0.22) at +0.35 eV."]}, "run_times": {"this_property": ["Our DFT code, r²SCAN single point with density of states (9 atoms, 9×9×9 k-mesh, 16×16×16 k-mesh for the density of states): 34 s on 16 vCPUs (AMD EPYC)."]}}